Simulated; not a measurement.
{"subject": "A substitution in water: the Si–O bond of SiH(GeH₃)₂–OH, attacked in water by H₃O⁺ (hydrolysis), with 3 further water molecules", "context": "The cluster is a free molecule that stands for one site of SiGe, with no lattice to hold it. The etchant is met in acid baths. Clusters and etchants are crossed systematically, so this needn't be a workable etch, and one step's rate isn't a film's etch rate.", "cluster_smiles": "[GeH3][SiH:1]([GeH3])[OH:2]", "etchant_smiles": "[OH3+:3]", "numbered_atoms": "1 is the centre, 2 leaves it, and 3 or an atom like it attacks. Protons on N, O, S and halogens are free to move, so the names are of the starting forms.", "total_charge": 1, "method": {"search": "A learned potential (OrbMol-v2), with a correction for the solvent that we fitted to DFT, searched at random for the complexes, intermediates and saddles, with protons passing directly or by way of the other molecules. It kept only paths on which the named etchant breaks the named bond, though a water may bind the centre too, and which leave the cluster's other bonds whole. So an attack by another of the molecules, on another bond or on a capping group may be faster. Most of that search ran on a quicker network that we taught to copy the potential, which then refined the lowest. All structures are closed shells, so no path by way of radicals, or of the solid's own electrons and holes, was searched.", "structures_and_vibrations": "B3LYP-D4 in PySCF, in a C-PCM continuum of water with SMD's radii (but at least 2 Å for metals), then converged the lowest candidates, followed each saddle downhill to both its ends by relaxations in short steps, and gave the vibrations, by differences of its forces. Its basis is def2-SVP on H to F, and def2-TZVP on heavier atoms without the main groups' f functions, with diffuse functions on N, chalcogens and halogens. Every structure, vibration and energy here is from DFT or beyond. ", "energies": "Final energies are single points by PySCF, in the def2-TZVPD basis with density fitting, in SMD's continuum of water at 25 °C, with SMD18's radii for Br and I and at least 2 Å for each metal. Elements past Kr have def2's scalar-relativistic core potentials, and there is no other relativity, no spin–orbit coupling and no counterpoise correction. The second continuum is C-PCM, with 1.2 times the van der Waals radii (1.32 Å for H, and at least 2.4 Å for metals) and no surface tensions. The values in a vacuum are on the same structures. There most ions with two or more negative charges don't bind their last electrons, which only the basis holds in.", "charges_and_bond_orders": "Charges, Wiberg's bond orders (both in intrinsic atomic orbitals) and frontier levels are ωB97M-V's in SMD. Atoms are numbered by their lines in that point's own structure, and angles are in degrees.", "free_energies": "A free energy adds to each method's energy the zero-point and thermal terms of a rigid rotor and harmonic oscillator, with Grimme's free-rotor entropy for soft modes, at 1 mol/L. Each state is the lowest arrangement that was found for it, with no symmetry number or entropy of conformers, so values are for one bond. Changes of conformer and of hydrogen bonds, the moves of protons away from an intermediate's centre or within the reactants' and products' complexes, and a metal's uptake of water are all taken to be fast.", "barriers_and_rates": "The barrier is the largest rise in free energy along the path, from the separate reactants, their complex, or any intermediate that is reached before that rise's top. B3LYP-D4, with estimated thermal terms, judges which minima off the path are so reached. But where such a minimum seemed deep enough to raise the barrier, and its way in lay within about 30 kJ/mol of that top, ωB97M-V at 25 °C settles it for all methods. Every method's barrier is along the path that is lowest by ωB97M-V, which needn't be its own lowest. Rates are Eyring's, with no tunnelling or recrossing. The continuum is that of pure water at 25 °C at every temperature, which is a rough stand-in for a hot or concentrated bath, and its own entropy is counted in the energy. Bringing molecules together costs a gas's entropy here, so a barrier from the separate reactants probably grows too fast with temperature, by roughly 15 kJ/mol in 100 K, and these rates give no reliable activation energy."}, "known_errors": "These calculations missed their check against measurements, in every method. On 31 measured rates of molecules in water, ωB97M-V's barriers are 13 kJ/mol (17%) off on average, which is over a hundredfold in rate. It orders 49 of 53 clearly different pairs of molecules' rates rightly, but its differences are about as far off as the measured ones are large. Against 19 etch rates of Si, Ge and their compounds, each taken as one site's barrier, it's 27 kJ/mol (30%) off, and orders only 16 of 21 clear pairs rightly, so it doesn't predict selectivities. Its 22 activation energies are 30 kJ/mol (51%) too low on average. No molecule tested an oxidation, fluoride's attack on Si, or any bond of Si or Ge but Si–O, and nothing tested HfO₂, ZrO₂, a low-k film or any III–V compound but AlN. For Si–O bonds, ωB97M-V's barriers are 13 kJ/mol (19%) too high on average for four methylsiloxanes with H₃O⁺ and OH⁻, but 30 (30%) too low against six etch rates of silica. H₃O⁺ has to stay beside the bond, and one of its own few waters attacks, so its barrier is probably higher than in a bath. Water's own path also runs in such a bath, so a barrier above water's doesn't mean that this etchant slows the step. In our own tests, three new searches in place of the one, with an earlier and less thorough way of following them up, moved 102 barriers by 4 kJ/mol (6%) on average, 13 of them by over 10, and by at most 26. Converging and vibrating the structures again in a triple-zeta basis on every atom moved 21 smaller cases' barriers by 1.2 kJ/mol (1.4%) on average, and by at most 4. The forces leave out the grid's response. Adding it, on a finer grid, moved 34 structures' free energies by 0.3 kJ/mol on average (0.4% of a typical barrier), and by at most 3.", "separate_reactants": {"about": "The zero of every level is the cluster alone at 1 mol/L, and the etchant together with its waters at 1 mol/L, each in the continuum.", "cluster": {"centre": "Si2", "centre's_charge": 0.78, "centre's_neighbours": [{"atoms": "Si2–O1", "group": "OH, which leaves", "length_ang": 1.675, "bond_order": 0.74, "charge": -0.91, "hydrogen_bonds_accepted": 0}, {"atoms": "Si2–Ge3", "group": "GeH₃", "length_ang": 2.397, "bond_order": 0.95, "charge": 0.18, "angle_from_the_leaving_atom": 112}, {"atoms": "Si2–Ge4", "group": "GeH₃", "length_ang": 2.397, "bond_order": 0.95, "charge": 0.18, "angle_from_the_leaving_atom": 111}, {"atoms": "Si2–H6", "group": "H", "length_ang": 1.485, "bond_order": 0.93, "charge": -0.14, "angle_from_the_leaving_atom": 104}], "highest_filled_eV": -9.087, "lowest_empty_eV": 0.9}, "etchant_with_its_waters": {"molecules": "H₃O⁺ + 3 H₂O", "highest_filled_eV": -12.24, "imaginary_modes_counted_as_real_per_cm": ["30i"]}}, "mechanism": "associative: the centre takes a new group, and the bond breaks afterwards", "lowest_path_found": [{"point": "the reactants' complex", "molecules": "Ge₂SiH₈O + H₃O⁺ + 3 H₂O", "energy_without_thermal_terms_by_ωB97M-V_kJ_per_mol": -37.2, "centre": "Si2", "centre's_charge": 0.74, "centre's_neighbours": [{"atoms": "Si2–O4", "group": "OH, which leaves", "length_ang": 1.684, "bond_order": 0.72, "charge": -0.87, "hydrogen_bonds_accepted": 1}, {"atoms": "Si2–Ge1", "group": "GeH₃", "length_ang": 2.389, "bond_order": 0.98, "charge": 0.23, "angle_from_the_leaving_atom": 107}, {"atoms": "Si2–Ge3", "group": "GeH₃", "length_ang": 2.396, "bond_order": 0.96, "charge": 0.2, "angle_from_the_leaving_atom": 109}, {"atoms": "Si2–H12", "group": "H", "length_ang": 1.49, "bond_order": 0.91, "charge": -0.15, "angle_from_the_leaving_atom": 109}]}, {"point": "saddle 1", "what": "Between the two ends of its descents, Si2–O6 forms and H22 moves from O7 to O4.", "unstable_mode_per_cm": "449i", "that_mode_mostly_changes": ["O7–H22", "O4–H22"], "free_energy_at_25_C_kJ_per_mol": {"ωB97M-V": 54.3, "PBE0-D3(BJ)": 55.8, "r²SCAN-D4": 55.7, "LC-ωPBE-D3(BJ)": 54.5, "ωB97M-V in C-PCM": 52.6}, "energy_without_thermal_terms_by_ωB97M-V_kJ_per_mol": -5.2, "centre": "Si2", "centre's_charge": 0.68, "centre's_neighbours": [{"atoms": "Si2–O4", "group": "OH₂, which leaves", "length_ang": 1.808, "bond_order": 0.52, "charge": -0.75, "hydrogen_bonds_accepted": 0}, {"atoms": "Si2–Ge1", "group": "GeH₃", "length_ang": 2.385, "bond_order": 0.98, "charge": 0.25, "angle_from_the_leaving_atom": 102}, {"atoms": "Si2–Ge3", "group": "GeH₃", "length_ang": 2.392, "bond_order": 0.97, "charge": 0.21, "angle_from_the_leaving_atom": 101}, {"atoms": "Si2–O6", "group": "OH₂", "length_ang": 2.378, "bond_order": 0.18, "charge": -0.74, "hydrogen_bonds_accepted": 0, "angle_from_the_leaving_atom": 168}, {"atoms": "Si2–H12", "group": "H", "length_ang": 1.472, "bond_order": 0.93, "charge": -0.13, "angle_from_the_leaving_atom": 93}], "other_changing_bonds": [{"atoms": "O4–H22", "length_ang": 1.168, "bond_order": 0.46}, {"atoms": "O7–H22", "length_ang": 1.252, "bond_order": 0.38}]}, {"point": "intermediate 1", "what": "an adduct", "molecules": "Ge₂SiH₁₁O₂⁺ + 3 H₂O", "free_energy_at_25_C_kJ_per_mol": {"ωB97M-V": 44.4, "PBE0-D3(BJ)": 48.5, "r²SCAN-D4": 52.7, "LC-ωPBE-D3(BJ)": 44.4, "ωB97M-V in C-PCM": 49.5}, "energy_without_thermal_terms_by_ωB97M-V_kJ_per_mol": -15.1, "centre": "Si2", "centre's_charge": 0.68, "centre's_neighbours": [{"atoms": "Si2–O4", "group": "OH₂, which leaves", "length_ang": 1.879, "bond_order": 0.45, "charge": -0.72, "hydrogen_bonds_accepted": 0}, {"atoms": "Si2–Ge1", "group": "GeH₃", "length_ang": 2.394, "bond_order": 0.97, "charge": 0.21, "angle_from_the_leaving_atom": 97}, {"atoms": "Si2–Ge3", "group": "GeH₃", "length_ang": 2.389, "bond_order": 0.97, "charge": 0.24, "angle_from_the_leaving_atom": 95}, {"atoms": "Si2–O8", "group": "OH₂", "length_ang": 2.147, "bond_order": 0.28, "charge": -0.72, "hydrogen_bonds_accepted": 0, "angle_from_the_leaving_atom": 173}, {"atoms": "Si2–H12", "group": "H", "length_ang": 1.475, "bond_order": 0.93, "charge": -0.13, "angle_from_the_leaving_atom": 91}]}, {"point": "saddle 2", "what": "Between the two ends of its descents, Si2–O4 breaks and H25 moves from O8 to O6.", "unstable_mode_per_cm": "487i", "that_mode_mostly_changes": ["O6–H25", "O8–H25"], "free_energy_at_25_C_kJ_per_mol": {"ωB97M-V": 54.1, "PBE0-D3(BJ)": 55.6, "r²SCAN-D4": 55.5, "LC-ωPBE-D3(BJ)": 54.4, "ωB97M-V in C-PCM": 52.4}, "energy_without_thermal_terms_by_ωB97M-V_kJ_per_mol": -4.9, "centre": "Si2", "centre's_charge": 0.68, "centre's_neighbours": [{"atoms": "Si2–O4", "group": "OH₂, which leaves", "length_ang": 2.378, "bond_order": 0.18, "charge": -0.74, "hydrogen_bonds_accepted": 0}, {"atoms": "Si2–Ge1", "group": "GeH₃", "length_ang": 2.385, "bond_order": 0.98, "charge": 0.25, "angle_from_the_leaving_atom": 85}, {"atoms": "Si2–Ge3", "group": "GeH₃", "length_ang": 2.392, "bond_order": 0.97, "charge": 0.22, "angle_from_the_leaving_atom": 84}, {"atoms": "Si2–O8", "group": "OH₂", "length_ang": 1.808, "bond_order": 0.52, "charge": -0.75, "hydrogen_bonds_accepted": 0, "angle_from_the_leaving_atom": 168}, {"atoms": "Si2–H12", "group": "H", "length_ang": 1.472, "bond_order": 0.93, "charge": -0.13, "angle_from_the_leaving_atom": 75}], "other_changing_bonds": [{"atoms": "O6–H25", "length_ang": 1.248, "bond_order": 0.38}, {"atoms": "O8–H25", "length_ang": 1.171, "bond_order": 0.45}]}, {"point": "the products' complex", "molecules": "Ge₂SiH₈O + H₃O⁺ + 3 H₂O", "energy_without_thermal_terms_by_ωB97M-V_kJ_per_mol": -37.1, "centre": "Si2", "centre's_charge": 0.74, "centre's_neighbours": [{"atoms": "Si2–O4", "group": "OH₃, which leaves", "length_ang": 3.771, "bond_order": 0, "charge": -0.6, "hydrogen_bonds_accepted": 0}, {"atoms": "Si2–Ge1", "group": "GeH₃", "length_ang": 2.396, "bond_order": 0.96, "charge": 0.2}, {"atoms": "Si2–Ge3", "group": "GeH₃", "length_ang": 2.39, "bond_order": 0.98, "charge": 0.23}, {"atoms": "Si2–O5", "group": "OH", "length_ang": 1.684, "bond_order": 0.72, "charge": -0.87, "hydrogen_bonds_accepted": 1}, {"atoms": "Si2–H12", "group": "H", "length_ang": 1.489, "bond_order": 0.91, "charge": -0.15}], "imaginary_modes_counted_as_real_per_cm": ["120i"]}], "barrier": {"range_over_the_methods_kJ_per_mol": 3.2, "that_range_as_percent_of_ωB97M-V's_barrier": 6, "by_ωB97M-V_it_runs": "from the separate reactants to saddle 1", "its_parts_by_ωB97M-V_kJ_per_mol": {"energy_in_a_vacuum": -41.0, "the_continuum": 35.9, "zero_point_energy": 4.2, "thermal_enthalpy": -2.0, "minus_T_times_entropy": 57.2}, "the_same_rise_by_the_structures'_B3LYP-D4_kJ_per_mol": 59.7}, "rates": [{"celsius": 25, "barrier_by_ωB97M-V_kJ_per_mol": 54.3, "log10_of_the_rate_per_second_with_1_mol_per_L_of_etchant": {"ωB97M-V": 3.3, "PBE0-D3(BJ)": 3.0, "r²SCAN-D4": 3.0, "LC-ωPBE-D3(BJ)": 3.2, "ωB97M-V in C-PCM": 3.6}, "log10_of_the_dilute_rate_constant_from_the_separate_reactants_by_ωB97M-V_L_per_mol_s": 3.3}, {"celsius": 80, "barrier_by_ωB97M-V_kJ_per_mol": 64.8, "log10_of_the_rate_per_second_with_1_mol_per_L_of_etchant": {"ωB97M-V": 3.3, "PBE0-D3(BJ)": 3.0, "r²SCAN-D4": 3.1, "LC-ωPBE-D3(BJ)": 3.2, "ωB97M-V in C-PCM": 3.5}}, {"celsius": 160, "barrier_by_ωB97M-V_kJ_per_mol": 80.0, "log10_of_the_rate_per_second_with_1_mol_per_L_of_etchant": {"ωB97M-V": 3.3, "PBE0-D3(BJ)": 3.1, "r²SCAN-D4": 3.1, "LC-ωPBE-D3(BJ)": 3.3, "ωB97M-V in C-PCM": 3.5}}], "starts_in_the_search": 10592, "doubts": ["Some of these results are doubtful; see the notes after them."], "series": ["Si–OH, with H or GeH₃ on the centre, in which what changes is the number of GeH₃ groups on the centre", "SiH(GeH₃)₂–OH with each etchant"], "structures_ang": {"the separate cluster": ["O -0.888 0.195 2.021", "Si 0.234 -0.151 0.826", "Ge 0.859 1.815 -0.393", "Ge -0.575 -1.838 -0.672", "H -1.759 0.521 1.744", "H 1.406 -0.667 1.578", "H 1.937 1.473 -1.443", "H 1.424 2.909 0.540", "H -0.359 2.405 -1.136", "H -1.830 -1.343 -1.421", "H -0.950 -3.135 0.079", "H 0.502 -2.183 -1.724"], "the reactants' complex": ["Ge 2.314 1.997 -1.215", "Si 0.336 0.747 -1.703", "Ge -1.650 1.718 -0.779", "O 0.553 -0.796 -1.064", "O 0.758 1.118 2.525", "O 1.128 -1.184 1.441", "O -0.952 -2.604 1.834", "O -1.712 -2.248 -0.807", "H 2.223 3.379 -1.892", "H 3.566 1.270 -1.748", "H 2.483 2.209 0.302", "H 0.170 0.632 -3.178", "H -2.833 0.730 -0.892", "H -2.027 3.018 -1.519", "H -1.470 2.061 0.716", "H -0.251 -1.382 -1.069", "H -0.008 1.516 2.078", "H 1.504 1.696 2.291", "H 1.015 -1.011 0.447", "H 0.323 -1.786 1.685", "H 0.993 -0.277 1.901", "H -0.784 -3.538 2.037", "H -1.322 -2.591 0.919", "H -2.476 -1.659 -0.933", "H -1.880 -3.014 -1.380"], "saddle 1": ["Ge -0.207 -0.096 -3.373", "Si -0.324 -0.008 -0.993", "Ge 0.433 2.008 0.050", "O -2.107 0.097 -0.707", "O 2.090 -1.134 1.613", "O 1.991 -0.546 -1.079", "O -2.682 -0.470 1.571", "O -0.404 -0.619 2.872", "H 1.027 0.680 -3.871", "H -0.099 -1.555 -3.862", "H -1.471 0.535 -3.994", "H -0.212 -1.276 -0.254", "H 1.414 2.745 -0.884", "H -0.763 2.943 0.335", "H 1.160 1.732 1.380", "H -2.591 0.881 -1.020", "H 2.360 -2.050 1.791", "H 2.734 -0.591 2.098", "H 2.627 0.140 -1.334", "H 2.187 -0.762 -0.134", "H 0.432 -0.801 2.384", "H -2.435 -0.171 0.381", "H -1.810 -0.552 2.077", "H -0.241 0.214 3.342", "H -3.111 -1.342 1.610"], "intermediate 1": ["Ge 1.186 0.972 1.020", "Si 0.184 -0.787 -0.258", "Ge -2.192 -1.045 -0.260", "O 0.245 0.074 -1.928", "O 2.634 0.462 -2.885", "O -0.846 -0.808 3.675", "O -1.092 2.306 -2.005", "O 0.142 -1.999 1.514", "H 1.715 2.096 0.103", "H 0.149 1.590 1.983", "H 2.356 0.439 1.873", "H 1.053 -1.872 -0.751", "H -2.859 -0.026 -1.207", "H -2.753 -0.837 1.159", "H -2.575 -2.465 -0.727", "H -0.261 0.951 -1.992", "H 3.075 -0.366 -3.135", "H 3.207 0.856 -2.206", "H 1.171 0.221 -2.315", "H 1.004 -2.371 1.762", "H -1.791 -1.001 3.786", "H -0.726 2.938 -1.365", "H -1.985 2.107 -1.676", "H -0.810 0.145 3.490", "H -0.232 -1.579 2.345"], "saddle 2": ["Ge -0.556 -3.302 -0.539", "Si -0.176 -1.035 0.095", "Ge 2.035 -0.183 -0.230", "O -0.434 -0.575 -2.224", "O -0.449 2.811 0.959", "O -0.555 1.051 2.907", "O -0.575 2.147 -1.802", "O -0.247 -1.125 1.899", "H -0.181 -4.251 0.619", "H -2.039 -3.530 -0.897", "H 0.304 -3.657 -1.766", "H -1.314 -0.103 0.028", "H 2.717 -0.906 -1.410", "H 2.883 -0.416 1.040", "H 2.030 1.328 -0.535", "H 0.287 -0.817 -2.827", "H 0.360 3.342 1.017", "H -0.497 2.523 0.019", "H -0.475 0.413 -2.234", "H -1.435 1.118 3.314", "H -0.528 1.731 2.158", "H 0.179 2.612 -2.200", "H -1.357 2.568 -2.195", "H 0.421 -1.650 2.372", "H -0.398 -0.093 2.432"], "the products' complex": ["Ge -0.410 -1.401 2.035", "Si 0.008 -1.872 -0.277", "Ge 2.322 -2.193 -0.777", "O 0.637 1.745 -1.138", "O -0.527 -0.579 -1.214", "O -1.495 2.937 -0.411", "O -2.857 0.524 -0.404", "O 2.201 1.593 0.897", "H 0.496 -0.264 2.555", "H -0.156 -2.646 2.910", "H -1.877 -0.955 2.234", "H -0.759 -3.089 -0.663", "H 2.831 -3.455 -0.053", "H 2.533 -2.378 -2.294", "H 3.171 -0.993 -0.313", "H 1.275 1.709 -0.334", "H -1.436 -0.236 -0.999", "H 0.265 0.806 -1.242", "H -0.184 2.311 -0.864", "H -2.109 2.164 -0.407", "H -1.863 3.562 -1.056", "H -3.669 0.405 -0.922", "H -3.065 0.185 0.483", "H 1.716 1.101 1.582", "H 2.952 1.019 0.671"]}, "notes_on_the_results": {"doubts": ["For the products' complex: a further imaginary mode of 120i cm⁻¹ remained, though it was pushed along that mode and relaxed again."]}, "run_times": ["search by a learned potential (OrbMol-v2) plus a model of solvation (25 atoms): 465 s on 32 vCPUs (AMD EPYC).", "convergence of saddles, with the descents to their ends, by B3LYP-D4 in C-PCM water, in PySCF, 2 runs (25 atoms): 963 to 991 s each on 8 vCPUs (Intel Xeon).", "relaxation of the lowest candidates by B3LYP-D4 in C-PCM water, in PySCF, 4 runs (25 atoms): 153 to 558 s each on 8 vCPUs (AMD EPYC, Intel Xeon).", "vibrations by B3LYP-D4 in C-PCM water, in PySCF, 5 runs (25 atoms): 752 to 947 s each on 16 vCPUs (AMD EPYC, Intel Xeon).", "search by a learned potential (OrbMol-v2) plus a model of solvation, 2 runs (12 to 13 atoms): 19 to 310 s each on 16 vCPUs (AMD EPYC).", "relaxation of the lowest candidates by B3LYP-D4 in C-PCM water, in PySCF, 3 runs (3 to 13 atoms): 17 to 107 s each on 4 vCPUs (AMD EPYC).", "vibrations by B3LYP-D4 in C-PCM water, in PySCF, 3 runs (3 to 13 atoms): 7 to 295 s each on 4 vCPUs (AMD EPYC, Intel Xeon).", "search by a learned potential (OrbMol-v2) plus a model of solvation (3 atoms): 10 s on 4 vCPUs (AMD EPYC).", "def2-TZVPD single points in PySCF, in four functionals in SMD water, and in ωB97M-V also in C-PCM and a vacuum, 8 runs (3 to 25 atoms): 18 to 1,285 s each on 4 vCPUs (AMD EPYC, Intel Xeon)."]}